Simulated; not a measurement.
{"property": "how strain changes a point defect's energies", "host": "zinc-blende GaAs", "formula": "GaAs", "defect": "Sn on a site of Ga", "symbol": "Sn_Ga", "method": "Plane-wave PAW DFT, in a supercell of 256 sites with one k-point away from Γ, Gaussian smearing of 0.01 eV and no symmetry, at 0 K and without vibrations, dispersion or spin–orbit coupling. Each charge starts from its own lowest site, structure and spin, which a search of many sites, rebonded shapes and random moves had found in r²SCAN and HSE06, without strain and with an older build. HSE06 relaxed the atoms to 0.005 eV/Å without strain, and to 0.01 at each strain of the series. DD-r²SCAN and r²SCAN each moved the atoms again, without strain. Each method has its own lattice and elastic constants, and its cutoff's middle is 390 eV in HSE06, 450 eV in DD-r²SCAN and 450 eV in r²SCAN. DD-r²SCAN is a dielectric-dependent global hybrid on r²SCAN, whose 8.6% of exact exchange is the inverse of r²SCAN's optical permittivity. G₀W₀ gives only the slope of the host's gap, on r²SCAN's orbitals and lattice and among 6×6×6 k-points, and warned that its gap or screening isn't converged. Each relaxed cell was searched for lower electronic states. A strained one starts from the unstrained structure and magnetic order, so another form may come lower under strain. Dipoles come from the stress less the perfect supercell's, averaged over the defect's own symmetry. Charged formation energies have Kumagai and Oba's correction, with r²SCAN's static permittivity and its slope in the strain. Their dipoles take the band edge's own slope, in place of the program's estimated offset.", "known_error": "Against measurements, and as a share of their mean size, HSE06 missed the volumes of 12 dopants in Si, Ge, GaAs and diamond by 20% on average, the pressure shifts of 16 levels in Si, Ge, GaAs and InP by 19%, and the traceless dipoles of 6 defects in Si and diamond by 26%, with every clear sign right. Most of those levels' shifts are largely the band's own. No other host was checked, and so no oxide or nitride.", "definitions": "Strain and stress are positive in tension. The conventional cell's a lies along x and its b in the plane of x and y, and tensors are listed as xx, yy, zz, yz, xz and xy. The elastic dipole is minus the formation energy's slope in the strain, with the atoms' chemical potentials fixed. The relaxation volume is that energy's slope in the pressure, where 1 Å³ is 6.24 meV/GPa. It's the crystal's change of volume at a fixed number of sites. An atom's listed neighbours are only its nearest, and may leave out bonds that are over about a tenth longer. A charged defect's values depend on where its electrons go, and have the Fermi level tied to the valence band's top unless they name the conduction band. Where a strain splits either edge, dipoles and slopes take its mean, while the series takes the highest valence state and the lowest conduction one. Under biaxial strain the crystal is a film on the named plane with a free face, and under uniaxial stress a bar along the named direction with free sides, both by linear elasticity.", "notes": [], "host_crystal": {"space_group": "F-43m", "a_b_c_Å": {"HSE06": [5.684, 5.684, 5.684], "DD-r²SCAN": [5.658, 5.658, 5.658], "r²SCAN": [5.668, 5.668, 5.668]}, "volume_per_atom_Å3": {"HSE06": 22.95, "DD-r²SCAN": 22.64, "r²SCAN": 22.76}, "bulk_modulus_GPa": {"HSE06": 72, "DD-r²SCAN": 75, "r²SCAN": 72}, "elastic_constants_in_HSE06_GPa": {"C11": 117, "C12": 50, "C44": 60}, "band_gap_eV": {"HSE06": 1.28, "DD-r²SCAN": 1.4, "r²SCAN": 0.96}, "gap_under_pressure_meV_per_GPa": {"HSE06": 117.0, "DD-r²SCAN": 113.9, "r²SCAN": 110.7, "G₀W₀": 123.9}, "dipole_to_add_per_unit_charge_for_the_conduction_band_in_HSE06_eV": [8.4, 8.4, 8.4, 0.0, 0.0, 0.0]}, "states": [{"charge": 1, "net_spin_μB": 0, "structure_in_HSE06": {"point_group_within_0.04_Å": "-43m", "in_words": "One Sn has 4 As at 2.60 Å, and lies on a site of Ga, which in the perfect crystal has 4 neighbours at a mean 2.46 Å.", "nearest_atoms_Å": ["Sn 0.00 0.00 0.00", "As -1.50 -1.50 -1.50", "As 1.50 1.50 -1.50", "As 1.50 -1.50 1.50", "As -1.50 1.50 1.50"]}, "Bader_charges_and_volumes_in_HSE06": "Sn +0.86 e and 23.9 Å³; the perfect host's As -0.82 e and 29.4 Å³; the perfect host's Ga +0.82 e and 16.5 Å³", "elastic_dipole_eV": {"HSE06": [5.4, 5.4, 5.4, 0.0, 0.0, 0.0], "DD-r²SCAN": [5.7, 5.7, 5.7, 0.0, 0.0, 0.0], "r²SCAN": [5.8, 5.8, 5.8, 0.0, 0.0, 0.0]}, "relaxation_volume_Å3": {"HSE06": 12.0, "DD-r²SCAN": 12.2, "r²SCAN": 12.7}, "relaxation_volume_with_the_Fermi_level_at_the_conduction_band_Å3": {"HSE06": 30.7, "DD-r²SCAN": 30.5, "r²SCAN": 30.5}, "slopes_of_the_formation_energy": {"meV_per_%_of_biaxial_strain": {"(0 0 1)": {"HSE06": -62, "DD-r²SCAN": -66, "r²SCAN": -66}}, "meV_per_%_of_strain_under_uniaxial_stress": {"[1 1 0]": {"HSE06": -30, "DD-r²SCAN": -32, "r²SCAN": -32}}}}], "agreement_of_the_methods": "Each of the defect's volumes and slopes has 3 methods. Of the 4 that aren't close to zero, they agree on every sign, and their range is a median 6% of the largest size.", "series_in_HSE06": {"hydrostatic_pressure": {"volume_change_%": [-1.5, 0.0, 1.5], "pressure_GPa": [1.12, 0.0, -1.04], "band_gap_eV": [1.413, 1.285, 1.158], "charge_+1": {"change_in_formation_energy_meV": [82, 0, -78], "the_same_at_the_conduction_band_meV": [210, 0, -205], "mean_distance_from_Sn_to_its_4_nearest_As_Å": [2.586, 2.598, 2.608]}}, "biaxial_strain_on_(0 0 1)": {"strain_%": [-2.0, -1.0, 0.0, 1.0, 2.0], "stress_GPa": [-2.67, -1.29, 0.0, 1.2, 2.32], "volume_change_per_unit_strain": 1.15, "band_gap_eV": [1.392, 1.342, 1.285, 1.114, 0.947], "rise_of_the_valence_top_beyond_its_mean_slope_meV": [82, 39, 0, 72, 141], "what_spin–orbit_coupling_would_add_to_that_rise_meV": [1, 1, 0, -29, -48], "charge_+1": {"change_in_formation_energy_meV": [207, 101, 0, 11, 18], "the_same_at_the_conduction_band_meV": [314, 158, 0, -160, -319], "mean_distance_from_Sn_to_its_4_nearest_As_Å": [2.581, 2.589, 2.598, 2.606, 2.614]}}, "uniaxial_stress_along_[1 1 0]": {"strain_%": [-1.0, 0.0, 1.0], "stress_GPa": [-1.25, 0.0, 1.19], "volume_change_per_unit_strain": 0.56, "band_gap_eV": [1.27, 1.285, 1.2], "rise_of_the_valence_top_beyond_its_mean_slope_meV": [59, 0, 34], "what_spin–orbit_coupling_would_add_to_that_rise_meV": [-24, 0, -7], "charge_+1": {"change_in_formation_energy_meV": [90, 0, 4], "the_same_at_the_conduction_band_meV": [75, 0, -80], "mean_distance_from_Sn_to_its_4_nearest_As_Å": [2.593, 2.598, 2.602]}}}, "run_times": ["HSE06 relaxation and search for lower states of the perfect supercell, in the DFT code (256 atoms): 90 s on one H200.", "HSE06 relaxation and search for lower states, in the DFT code (256 atoms): 85 s on one H200.", "HSE06 relaxations and searches for lower states under strain of the perfect supercell, in the DFT code, 3 runs (256 atoms): 169 to 311 s each on one H200.", "HSE06 relaxations and searches for lower states under strain, in the DFT code (256 atoms): 579 s on one H200.", "DD-r²SCAN relaxation and search for lower states of the perfect supercell, in the DFT code (256 atoms): 122 s on one H200.", "DD-r²SCAN relaxation and search for lower states, in the DFT code (256 atoms): 108 s on one H200.", "r²SCAN relaxation and search for lower states of the perfect supercell, in the DFT code (256 atoms): 281 s on 32 vCPUs (AMD EPYC).", "r²SCAN relaxation and search for lower states, in the DFT code (256 atoms): 284 s on 32 vCPUs (Intel Xeon)."]}